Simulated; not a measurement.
{"formula": "CaZnP2O7", "space_group": "P2_1/c", "property": "effective masses", "method": {"name": "r²SCAN without spin–orbit coupling or phonons, as the bare bands' conductivity masses, averaged over each edge's carriers at 300 K", "program": "The DFT code and BoltzTraP2 26.3.1", "known_error": "We have no test on bands as narrow as its holes', whose masses depend strongly on the functional, and whose real carriers often hop as small polarons, while in our tests the electrons' masses of 12 semiconductors were 8% off HSE06's."}, "notes": ["A carrier's mass is the harmonic mean over directions.", "The distance to the next band is the least at one k-point, among the states within 0.1 eV of the edge.", "The remaining notes are on the crystal's structure and ground state.", "The gap in r²SCAN is typically 20 to 30% too narrow, by our tests."], "structure": {"cell": {"a": 5.189, "b": 8.06, "c": 13.542, "beta": 111.46}, "sites": [["Ca", "4e", 0.0163, 0.1824, 0.2261], ["Zn", "4e", 0.2752, 0.6445, 0.6022], ["P", "4e", 0.3329, 0.208, 0.0222], ["P", "4e", 0.4264, 0.0238, 0.6698], ["O", "4e", 0.1138, 0.1942, 0.9112], ["O", "4e", 0.1979, 0.0417, 0.7136], ["O", "4e", 0.2518, 0.106, 0.102], ["O", "4e", 0.3105, 0.6174, 0.7657], ["O", "4e", 0.3155, 0.1009, 0.5524], ["O", "4e", 0.3707, 0.6705, 0.468], ["O", "4e", 0.4971, 0.1544, 0.3425]], "relaxed_in": "r²SCAN", "starting_structure": "a guess, made by putting other elements into another crystal's structure, and relaxing or resizing it with learned potentials"}, "values": {"electron_mass_mₑ": 0.53, "electron_masses_by_direction_mₑ": {"along b": 0.52, "normal to the bc plane": 0.53, "along c": 0.55}, "electron_density_of_states_mass_mₑ": 0.53, "effective_density_of_conduction_states_at_300_K_per_cm3": 9.6e+18, "conduction_bottom_at": "Γ", "distance_to_the_next_conduction_band_eV": 0.72, "hole_mass_mₑ": 10, "hole_masses_by_direction_mₑ": {"along b": 5.6, "at 22° from a": 12, "at 21° from [101]": 37}, "hole_density_of_states_mass_mₑ": 14, "effective_density_of_valence_states_at_300_K_per_cm3": 1.3e+21, "valence_top_at": "Γ", "distance_to_the_next_valence_band_eV": 0.0}, "ground_state": {"method": "r²SCAN", "program": "dft", "energy_above_hull_meV_per_atom": 0, "magnetic_order": "none"}, "run_times": {"this_property": ["r²SCAN single point with band energies, 6 runs (44 atoms, 24 k-points): from 12 s (bands at 5 k-points) to 1.8 min (bands at 320 k-points) on 16 vCPUs (AMD EPYC), summing to 5.7 min.", "BoltzTraP2, band interpolation and Boltzmann transport (44 atoms, 10 bands, 492 irreducible k-points): 12 s on 4 vCPUs (AMD EPYC).", "Together these used 92 vCPU-minutes."]}}